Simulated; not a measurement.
{"formula": "Eu7H12Cl2", "space_group": "P-6", "property": "magnetic ground state among collinear orders", "method": {"name": "r²SCAN", "program": "dft", "known_error": "On compounds whose moments are Eu's in our tests, it told rightly whether a magnet has a net moment or is an antiferromagnet in 40 of 65, gave a net moment to 25 of the 51 antiferromagnets, and gave moments to all 6 that have no magnetic order. Its competing phases and elements may have used any of our builds. Put on one zero, their energies agreed within 0.13 meV per atom in nine of ten, but about one magnetic run in fifty ended in another state."}, "notes": ["The moments are spins alone, and a site's is that within a sphere whose radius is about 0.4 of its atom's shortest bond.", "A label such as Eu1 counts that element's sites, in the structure's order.", "r²SCAN can make the volume of a compound of divalent Eu 5% too small.", "r²SCAN puts europium's filled 4f states too high, so the real gap may be much wider than r²SCAN's."], "caution": "Some of these results are doubtful; see the notes after them.", "values": {"magnetic_order": "ferromagnetic", "kind_of_order_is_decided_in_this_method": true, "net_moment_μB_per_formula_unit": 49.0, "magnetisation_T": 1.84, "site_moments_μB": {"Eu1": 6.61, "Eu2": 6.63, "Eu3": 6.64}, "list_of_orders": [{"order": "parallel spins", "energy_meV_per_magnetic_atom": 0}, {"order": "spins opposed in none of the Eu1–Eu2 pairs at 3.56 Å, none of the Eu2–Eu3 pairs at 3.93 Å, 2/3 at 3.98 Å, 2/3 of the Eu2–Eu2 pairs at 5.58 Å and 2/3 of the Eu3–Eu3 pairs at 5.62 Å", "energy_meV_per_magnetic_atom": 3.8}, {"order": "spins opposed in none of the Eu1–Eu2 pairs at 3.56 Å, 1/3 of the Eu2–Eu3 pairs at 3.93 Å, 1/3 at 3.98 Å, none of the Eu2–Eu2 pairs at 5.58 Å and 2/3 of the Eu3–Eu3 pairs at 5.62 Å", "energy_meV_per_magnetic_atom": 5.7}, {"order": "spins opposed in all of the Eu1–Eu2 pairs at 3.56 Å, none of the Eu2–Eu3 pairs at 3.93 Å, none at 3.98 Å, none of the Eu2–Eu2 pairs at 5.58 Å and none of the Eu3–Eu3 pairs at 5.62 Å", "energy_meV_per_magnetic_atom": 10.0}]}, "structure": {"cell": {"a": 9.683, "c": 3.821}, "sites": [["Eu", "1a", 0, 0, 0], ["Eu", "3j", 0.4097, 0.1094, 0], ["Eu", "3k", 0.1161, 0.7161, 0.5], ["H", "3j", 0.1203, 0.2768, 0], ["H", "3j", 0.4268, 0.3693, 0], ["H", "3k", 0.0492, 0.4376, 0.5], ["H", "3k", 0.2163, 0.1131, 0.5], ["Cl", "1c", "1/3", "2/3", 0], ["Cl", "1f", "2/3", "1/3", 0.5]], "relaxed_in": "r²SCAN", "starting_structure": "a guess, made by putting other elements into another crystal's structure, and relaxing or resizing it with learned potentials"}, "ground_state": {"method": "r²SCAN", "program": "dft", "energy_above_hull_meV_per_atom": 0}, "notes_on_the_results": {"notes": ["By their coarse meshes of k-points, the list's energies can be several meV off.", "This is the lowest state found from 32 collinear starts. The list's distances and energies, per Eu, are from rougher runs with fewer k-points, on the structure relaxed from parallel spins. With the full k-points, and relaxed only where that promised a gain, the best other state lies 3.8 meV per Eu higher. The list leaves out further states, from +6.1 up."]}}